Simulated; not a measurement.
{"formula": "LiY3GeS7", "space_group": "P6_3", "property": "band gap", "method": {"name": "HSE06, without phonons or spin–orbit coupling, but for the values that name the coupling", "program": "dft", "known_error": "In our tests on 150 semiconductors to which it gave 1 to 4 eV, HSE06 missed the measured gap by 0.3 eV on average, and was up to about 1 eV too narrow in ionic ones."}, "notes": ["HSE06's band edges were sought on its k-mesh, at points where the ground state's bands lie at or near their edges, and where its own levels pointed to a narrower gap. So a place that symmetry doesn't fix is usually taken from those bands, and is only rough.", "Coordinates of k are in the reciprocal axes of the conventional cell."], "values": {"band_gap_eV": 3.12, "gap_type": "indirect", "valence_top_at": "near k = (0, 0, 0.1)", "conduction_bottom_at": "near k = (0, 0, 0.34)", "least_direct_gap_eV": 3.15, "least_direct_gap_at": "near k = (0, 0, 0.34)", "band_gap_with_spin_orbit_eV": 3.08}, "structure": {"cell": {"a": 9.752, "c": 5.941}, "sites": [["Li", "2a", 0, 0, 0], ["Y", "6c", 0.1429, 0.3605, 0.203], ["Ge", "2b", "1/3", "2/3", 0.627], ["S", "2b", "1/3", "2/3", -0.0025], ["S", "6c", 0.1021, 0.2485, 0.7716], ["S", "6c", 0.0966, 0.5734, 0.4691]], "relaxed_in": "r²SCAN", "starting_structure": "a guess, made by putting other elements into another crystal's structure, and relaxing or resizing it with learned potentials"}, "ground_state": {"method": "r²SCAN", "program": "dft", "energy_above_hull_meV_per_atom": 0, "band_gap_eV": 2.52, "magnetic_order": "none"}, "notes_on_the_results": {"notes": ["At their nearest, the two edges' k-points lie 0.26 Å⁻¹ apart.", "The gap with spin–orbit coupling is HSE06's, less the 0.04 eV that the coupling takes from the gap in r²SCAN on this structure."]}, "run_times": {"this_property": ["HSE06 single point with band energies (24 atoms, 36 k-points, bands at 4 k-points): 99 s on 16 vCPUs (Intel Xeon).", "r²SCAN+SOC single point with band energies (24 atoms, 36 k-points, with a search for the band edges over many further k-points): 43 s on 16 vCPUs (AMD EPYC).", "Together these used 38 vCPU-minutes.", "Of these, the runs added for a study of the band edges with spin–orbit coupling (methods run: r²SCAN+SOC) used 11 vCPU-minutes.", "A calculation may also rest on runs that weren't added for it."]}}